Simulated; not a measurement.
{"material": "Rb2PdI6", "space_group": "Fm-3m (225)", "method": "Plane-wave PAW DFT, on a perfect, fully ordered crystal, which may really be disordered, or stable only at another pressure or temperature. The main method, r²SCAN, relaxed it at 0 K within its space group, and searched its primitive cell for a lower electronic or magnetic state.", "no_result": "In r²SCAN it has a gap, of 0.063 eV on its k-mesh, and no Fermi surface was found, so no Hall coefficient was calculated.", "structure_in_r²SCAN": {"conventional_cell": {"lengths_A": [11.3203, 11.3203, 11.3203], "angles_deg": [90.0, 90.0, 90.0]}, "primitive_vectors_A": [[0.0, 5.6602, 5.6602], [5.6602, 0.0, 5.6602], [5.6602, 5.6602, 0.0]], "fractional_sites": [["Rb", 0.25, 0.25, 0.25], ["Rb", 0.75, 0.75, 0.75], ["Pd", 0.0, 0.0, 0.0], ["I", 0.7609, 0.2391, 0.2391], ["I", 0.2391, 0.7609, 0.7609], ["I", 0.2391, 0.7609, 0.2391], ["I", 0.7609, 0.2391, 0.7609], ["I", 0.2391, 0.2391, 0.7609], ["I", 0.7609, 0.7609, 0.2391]]}, "run_times": ["r²SCAN relaxation of the crystal, with a search for lower electronic states, in the DFT code (9 atoms): 126 s on 32 vCPUs (Intel Xeon).", "r²SCAN Fermi sheets at 0 K, with their orbits in a magnetic field, in the DFT code (9 atoms): 23 s on 16 vCPUs (Intel Xeon)."]}